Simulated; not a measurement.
{"property": "local vibrational modes of a defect", "host": "wurtzite ZnO", "formula": "ZnO", "defect": "Cu on a site of Zn paired with S on a site of O", "symbol": "Cu_Zn–S_O", "charge": "+2", "space_group_of_the_host": "P6_3mc", "series": ["Local modes of S on a site of O paired with another defect, in wurtzite ZnO", "Local modes of Cu_Zn–S_O in wurtzite ZnO, by charge", "Local modes of Cu_Zn–S_O(+2) across hosts"], "method": "Every value is calculated by DFT, and not measured, in the plane-wave PAW program VASP 6.6.1, and is in the meta-GGA r²SCAN unless it's under another method's name. The cell has 72 sites, on the lattice of r²SCAN in our DFT code, with one mean-value k-point, a cutoff of 500 eV and the PAW files Cu_GW, O_GW_new, S_GW and Zn_GW. Its charge has a uniform background, and its forces no correction for that. Each run began with a rough one in PBEsol, from neutral atoms, whose mismatch in charge can set off a BRMIX warning there. The form and spin that it starts from were the lowest at this charge in HSE06, in a search of many sites, shapes and spins in our DFT code, on an earlier build, in which this charge is stable for some Fermi levels. That leaves out states whose carrier spreads into the host's bands. Such a search misses a lower form in about 4% of cases. r²SCAN relaxed that start, and moved the light atom (S#1) by ±0.02 Å along three axes. The other force constants began as the perfect supercell's in r²SCAN, with guessed springs for new bonds. Those that a local mode needs were then calculated, by further moves along it, until at least 95% of it lay along calculated moves. That analysis is by our own code. To compare methods, the screened hybrid HSE06 and the GGAs PBEsol and RPBE were each set to relax the defect in that cell, and to move it there along the highest of those modes, up to three (only the highest of a degenerate set), allowing for a small change in their shape. All keep that one lattice. Each method's own would change its values. There is no dispersion term, spin–orbit coupling, temperature or zero-point expansion of the lattice.", "lab_check": "For modes of heavier atoms, r²SCAN passed a check against 45 measured lines in semiconductors, with none in an oxide. It found no mode for one. Its harmonic values of the rest were 2.0% off on average and 9% at worst, and its changes between defects in one host were 8% off, with the right sign in 269 of the 270 that were over 3%. HSE06 was about 2% off, and PBEsol and RPBE 3 to 4% too low. Over both H and heavier atoms, 45 isotope shifts were 4.6% off. Most of the measured lines were read in abstracts, reviews and tables, and no mode in a gap of the host's bands was among them.", "known_error": "In 95 defects in oxides, nitrides and other crystals with wide gaps, a cell of about twice this size changed local modes by 0.5% on average and 2.6% at most, but for one that relaxed otherwise. A 2×2×2 k-mesh changed those of about 120 defects by 0.2% on average and 3% at most. Harder PAW files at 950 eV changed 115 defects' modes by 0.5% on average and 7% at most. Moving every atom changed three defects' by at most 0.2%. A mode near a band's edge can count as local in one cell and not in another, and one can be missed if it's weakly localised, above all in a gap, or if it lies mostly on a displaced neighbour. Under 1,000 cm⁻¹ HSE06's values, which come from its forces, are now and then rough. ", "definitions": "A local mode here lies outside the perfect crystal's phonon bands (over 1% above their top, or in a gap and 2.5% clear of them), and has at least 30% of its kinetic energy on the light atoms and their neighbours. The defect's other atoms may have modes of their own, which are given apart, and only where they were calculated and lie over 2% above the bands. The point group is that of the atoms within about 3 Å of the defect, to 0.05 Å. Modes that it makes degenerate are given as one, at their mean, since the cell's shape and its k-points can split them, and can lower the point group too. Wavenumbers are harmonic unless they're called anharmonic, and are for each element's commonest isotope. Whether a mode shows in infrared absorption or Raman scattering isn't calculated. A light atom's force constants and own wavenumbers are with every other atom held, along its three principal axes, and aren't lines of a spectrum. Its quartiles are those of the wavenumbers among which its kinetic energy along that axis is shared once all atoms move. Inside the host's bands these are rough, since they rest mostly on the perfect crystal's force constants, and are no sharp lines. A small v is a vacancy.", "notes": ["In the search this charge was not stable in r²SCAN, so it may not occur in equilibrium."], "structure_in_r²SCAN": {"shape": "One S lies between the sites, with 1 O at 1.66 Å, 1 Cu at 2.16 Å and 2 Zn at 2.36 to 2.38 Å. One Cu lies 0.96 Å from a 4-fold site of Zn, with 2 O at 1.83 Å, 1 S at 2.16 Å and 2 Zn at 2.54 to 2.70 Å. A 4-fold site of O is empty, 1.01 Å from the S and 2.54 Å from the Cu. Those two atoms are 2.16 Å apart. Of the host's other atoms, these have drawn apart: Zn–O from 1.97 to 2.91 Å.", "point_group": "C1", "atoms_Å": {"S#1": "0.000 0.000 0.000", "O#2": "1.633 -0.245 -0.206", "Cu#3": "0.469 1.743 1.187", "Zn#4": "-0.936 -2.038 0.724", "Zn#5": "-0.937 0.088 -2.187", "Zn#6": "2.196 -2.038 0.630", "Zn#7": "2.211 0.030 -2.168"}, "largest_force_left_eV/Å": 0.006}, "electrons_in_r²SCAN": {"net_spin_μB": 1, "moments_in_the_atoms'_spheres_μB": {"S#1": 0.16, "Cu#3": 0.42}, "least_gap_within_one_spin_at_the_k_point_eV": 1.13, "energies_of_other_net_spins_above_it_unrelaxed_eV": {"3 μB": 2.29}}, "top_of_the_host's_phonon_bands_in_r²SCAN": "584 cm⁻¹, from the force constants of a perfect cell of 140 sites. Those lack the long-range field of the longest longitudinal optical waves, which may lie higher, or in a gap. Without that field a gap among the optical bands can also close, and a mode in it then isn't listed.", "local_modes": [{"r²SCAN_wavenumber_cm⁻¹": 715, "degeneracy": 1, "lies": "22% above the host's phonon bands", "motion": "It mainly stretches O#2–S#1.", "shares_of_its_kinetic_energy": {"O#2": 0.66, "S#1": 0.3}, "moves_for_a_longest_of_1": {"S#1": "-0.47 0.06 0.05", "O#2": "0.95 -0.24 -0.20"}, "changes_of_bonds_with_those_moves": {"S#1–O#2": 1.47, "S#1–Zn#4": -0.16, "S#1–Zn#5": -0.15}, "direction_of_S#1's_move": "84° from the c axis", "isotopes_in_r²SCAN": [{"change": "³⁴S in place of ³²S at S#1", "wavenumber_cm⁻¹": 708, "shift_cm⁻¹": -6.2}, {"change": "¹⁸O in place of ¹⁶O at O#2", "wavenumber_cm⁻¹": 688, "shift_cm⁻¹": -26.7}], "by_method_cm⁻¹": {"r²SCAN": 715, "HSE06": 770, "PBEsol": 721, "RPBE": 662}, "methods'_range_as_%_of_their_mean": 15.1}, {"r²SCAN_wavenumber_cm⁻¹": 297, "degeneracy": 1, "lies": "in the gap between the host's phonon bands, from 269 to 379 cm⁻¹", "shares_of_its_kinetic_energy": {"S#1": 0.68, "Zn#4": 0.06, "O#2": 0.06, "Zn#5": 0.04, "Zn#6": 0.03, "Zn#7": 0.02}, "moves_for_a_longest_of_1": {"S#1": "-0.02 -0.52 0.85", "O#2": "-0.07 -0.30 0.29", "Cu#3": "-0.01 0.02 -0.09", "Zn#4": "0.09 0.17 -0.09", "Zn#5": "-0.04 0.04 -0.17", "Zn#6": "-0.09 0.09 -0.04", "Zn#7": "0.08 0.04 -0.10"}, "changes_of_bonds_with_those_moves": {"S#1–Zn#4": -0.94, "S#1–Zn#5": 0.97}, "direction_of_S#1's_move": "32° from the c axis", "isotopes_in_r²SCAN": [{"change": "³⁴S in place of ³²S at S#1", "wavenumber_cm⁻¹": 291, "shift_cm⁻¹": -6.0}], "by_method_cm⁻¹": {"r²SCAN": 297, "HSE06": 300, "PBEsol": 293, "RPBE": 294}, "methods'_range_as_%_of_their_mean": 2.3}, {"r²SCAN_wavenumber_cm⁻¹": 288, "degeneracy": 1, "lies": "in the gap between the host's phonon bands, from 269 to 379 cm⁻¹", "motion": "It's mostly a motion of other atoms, with under a tenth of its kinetic energy on S#1.", "shares_of_its_kinetic_energy": {"O#2": 0.6, "Zn#7": 0.1, "S#1": 0.09, "Zn#6": 0.07, "Cu#3": 0.04}, "moves_for_a_longest_of_1": {"S#1": "0.25 -0.08 -0.05", "O#2": "-0.04 -0.75 -0.66", "Cu#3": "-0.01 0.10 0.07", "Zn#6": "-0.05 0.17 -0.01", "Zn#7": "-0.08 0.02 0.18"}, "changes_of_bonds_with_those_moves": {"S#1–O#2": -0.12, "S#1–Cu#3": 0.15}, "isotopes_in_r²SCAN": [{"change": "³⁴S in place of ³²S at S#1", "wavenumber_cm⁻¹": 287, "shift_cm⁻¹": -0.8}, {"change": "¹⁸O in place of ¹⁶O at O#2", "wavenumber_cm⁻¹": 279, "shift_cm⁻¹": -9.1}], "by_method_cm⁻¹": {"r²SCAN": 288, "HSE06": 292, "PBEsol": 278, "RPBE": 297}, "methods'_range_as_%_of_their_mean": 6.8}], "modes_above_the_bands_on_the_defect's_other_atoms": [{"r²SCAN_wavenumber_cm⁻¹": 653, "atom_with_the_largest_share": "O (41%), 3.1 Å from the nearest light atom, with Cu at 1.83 Å, Zn at 1.97 Å, Zn at 1.97 Å and Zn at 1.99 Å"}], "light_atoms_in_r²SCAN": [{"atom": "S#1", "neighbours_Å": {"O#2": 1.664, "Cu#3": 2.16, "Zn#4": 2.357, "Zn#5": 2.38}, "principal_axes": [{"axis": "-0.99 0.05 0.13", "force_constant_eV/Å²": 21.2, "own_wavenumber_cm⁻¹": 425, "quartiles_cm⁻¹": [140, 200, 710]}, {"axis": "-0.10 -0.87 -0.48", "force_constant_eV/Å²": 15.5, "own_wavenumber_cm⁻¹": 363, "quartiles_cm⁻¹": [380, 400, 400]}, {"axis": "0.09 -0.49 0.87", "force_constant_eV/Å²": 10.5, "own_wavenumber_cm⁻¹": 299, "quartiles_cm⁻¹": [300, 300, 300]}]}], "bonds_by_method_Å": {"S#1–O#2": {"r²SCAN": 1.664, "HSE06": 1.648, "PBEsol": 1.658, "RPBE": 1.691}}, "host_crystal": {"primitive_cell_Å": ["3.2354 0.0000 0.0000", "-1.6177 2.8020 0.0000", "0.0000 0.0000 5.2115"], "supercell_matrices": {"72 sites": [[-1, -3, -1], [1, 3, -1], [3, 0, -1]]}}, "run_times": ["r²SCAN relaxation, force constants and local modes, in VASP, in the small cell (72 atoms): 10,618 s on 16 vCPUs (AMD EPYC).", "HSE06 relaxation and displacements, in VASP, in the small cell (72 atoms): 16,232 s on 32 vCPUs (AMD EPYC).", "PBEsol relaxation and displacements, in VASP, in the small cell (72 atoms): 2,200 s on 16 vCPUs (AMD EPYC).", "RPBE relaxation and displacements, in VASP, in the small cell (72 atoms): 2,245 s on 16 vCPUs (AMD EPYC).", "r²SCAN single point at another spin, in VASP, in the small cell (72 atoms): 297 s on 16 vCPUs (AMD EPYC)."]}